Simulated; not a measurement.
{"series": "Adsorption of the compounds MCl4 on hydroxylated α-Al₂O₃(0001), with 15.3 bridging OH per nm², beyond DFT", "what_changes": "the central atom M", "about": "These values are gathered from the members' own records, and the series may have further members that aren't given here. A pair of members is compared in the methods that have both. The methods disagree on it if two put it in opposite orders, each by more than any stated margin, and it's otherwise too close to tell if one is within that margin. Signs are counted likewise. A percentage is null where the mean size is within the margin. Agreement between methods doesn't show that they're right.", "quantities": [{"quantity": "adsorption energy, in eV", "methods_and_checks": ["Plane-wave PAW DFT, with one adsorbate in a periodic slab's cell. A learned potential proposed the poses, r²SCAN+rVV10 relaxed the best, and the other functionals took its lowest structure, which they relaxed again on metals and left as it was elsewhere, so another form may be lower in them. Each value is for the lowest structure found in which the adsorbate stays whole, counted from the clean slab and the free adsorbate, and is negative for binding. A member that reacted in every start, or in effect in its lowest structure, is missing. Reactions weren't searched for and no barrier was calculated, so a member with no remark on a lower product may be only metastable too. Members can also differ in their cell, as each one's coverage shows, and unlike surfaces in their slab's thickness and in how fully they're ended. The methods beyond DFT are single points on r²SCAN+rVV10's structures. The RPA takes the whole slab and PBEsol's orbitals, and rSE adds renormalised single excitations. A CCSD(T)-corrected value is RPA+rSE's on the slab, or failing that r²SCAN+rVV10's, plus CCSD(T)'s difference from it on a capped cluster."], "members": [{"member": "SiCl4", "note": "0.7 per nm²; hydrogen-bonded; in r²SCAN+rVV10 its class is unchecked against measurements; in RPA+rSE its class is unchecked against measurements", "RPA+rSE": -0.41, "RPA": -0.3, "r²SCAN+rVV10": -0.45, "rev-vdW-DF2": -0.4, "RPBE-D3": -0.48, "HSE06-D3": -0.58, "ωB97M-V": -0.49}, {"member": "TiCl4", "note": "0.7 per nm²; Ti bonded to the surface's O at 2.11 Å, hydrogen-bonded; in r²SCAN+rVV10 its class is unchecked against measurements; in RPA+rSE its class is unchecked against measurements", "RPA+rSE": -1.71, "RPA": -1.01, "r²SCAN+rVV10": -1.43, "rev-vdW-DF2": -1.22, "RPBE-D3": -1.16, "HSE06-D3": -1.68, "ωB97M-V": -1.47}, {"member": "ZrCl4", "note": "0.7 per nm²; Zr bonded to the surface's O at 2.23 Å, hydrogen-bonded; in r²SCAN+rVV10 its class is unchecked against measurements; in RPA+rSE its class is unchecked against measurements", "RPA+rSE": -2.67, "RPA": -2.29, "r²SCAN+rVV10": -2.69, "rev-vdW-DF2": -2.42, "RPBE-D3": -2.28, "HSE06-D3": -2.96, "ωB97M-V": -2.88}, {"member": "HfCl4", "note": "0.7 per nm²; Hf bonded to the surface's O at 2.20 Å, hydrogen-bonded; in r²SCAN+rVV10 its class is unchecked against measurements; in RPA+rSE its class is unchecked against measurements", "RPA+rSE": -2.64, "RPA": -2.29, "r²SCAN+rVV10": -2.66, "rev-vdW-DF2": -2.36, "RPBE-D3": -2.19, "HSE06-D3": -2.93, "ωB97M-V": -2.86}], "agreement": {"margin": 0.05, "all methods": {"on_each_member's_sign": {"agree": 4, "disagree": 0}, "on_each_pair's_order": {"agree": 5, "disagree": 0, "too_close_to_tell": 1}}, "RPA against RPA+rSE": {"on_each_member's_sign": {"agree": 4, "disagree": 0}, "on_each_pair's_order": {"agree": 5, "disagree": 0, "too_close_to_tell": 1}, "mean_difference": 0.385, "mean_absolute_difference_as_percent_of_the_mean_size": 20.7, "mean_absolute_difference_in_changes_between_members_as_percent_of_their_mean_size": 23.3}, "r²SCAN+rVV10 against RPA+rSE": {"on_each_member's_sign": {"agree": 4, "disagree": 0}, "on_each_pair's_order": {"agree": 5, "disagree": 0, "too_close_to_tell": 1}, "mean_difference": 0.05, "mean_absolute_difference_as_percent_of_the_mean_size": 4.8, "mean_absolute_difference_in_changes_between_members_as_percent_of_their_mean_size": 12.5}, "rev-vdW-DF2 against RPA+rSE": {"on_each_member's_sign": {"agree": 4, "disagree": 0}, "on_each_pair's_order": {"agree": 5, "disagree": 0, "too_close_to_tell": 1}, "mean_difference": 0.258, "mean_absolute_difference_as_percent_of_the_mean_size": 13.9, "mean_absolute_difference_in_changes_between_members_as_percent_of_their_mean_size": 19.1}, "RPBE-D3 against RPA+rSE": {"on_each_member's_sign": {"agree": 4, "disagree": 0}, "on_each_pair's_order": {"agree": 5, "disagree": 0, "too_close_to_tell": 1}, "mean_difference": 0.33, "mean_absolute_difference_as_percent_of_the_mean_size": 19.7, "mean_absolute_difference_in_changes_between_members_as_percent_of_their_mean_size": 24.9}, "HSE06-D3 against RPA+rSE": {"on_each_member's_sign": {"agree": 4, "disagree": 0}, "on_each_pair's_order": {"agree": 5, "disagree": 0, "too_close_to_tell": 1}, "mean_difference": -0.18, "mean_absolute_difference_as_percent_of_the_mean_size": 10.5, "mean_absolute_difference_in_changes_between_members_as_percent_of_their_mean_size": 14.0}, "ωB97M-V against RPA+rSE": {"on_each_member's_sign": {"agree": 4, "disagree": 0}, "on_each_pair's_order": {"agree": 5, "disagree": 0, "too_close_to_tell": 1}, "mean_difference": -0.0675, "mean_absolute_difference_as_percent_of_the_mean_size": 10.1, "mean_absolute_difference_in_changes_between_members_as_percent_of_their_mean_size": 19.6}}}]}